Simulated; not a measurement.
{"formula": "La8IrGa3", "space_group": "P6_3mc", "property": "Bader charges", "method": {"name": "r²SCAN, with Bader's analysis of the density", "program": "our DFT code", "known_error": "In our tests on over 100 crystals, our DFT code's and VASP's mean charges of an element differed by 0.01 e in the median, and by about 0.3 e at most, in perchlorates, where our DFT code's match a calculation with all the electrons."}, "notes": ["Sites are numbered by element in the order of the structure's list, and are given only where an element's atoms differ by 0.05 e or more.", "A Bader charge is not an oxidation state: in a salt it's usually smaller, and in an alloy it also counts how the atoms share the space.", "Our own script averages the atoms' charges, and gives any maximum of the density on a bond between two like atoms of a non-metal or metalloid to those atoms.", "Electrons between the atoms, as in an electride, count as an atom's unless the density has a maximum there.", "The values leave out spin–orbit coupling."], "structure": {"cell": {"a": 10.347, "c": 7.815}, "sites": [["La", "2a", 0, 0, 0], ["La", "2b", "1/3", "2/3", 0.0942], ["La", "6c", 0.1659, 0.8341, 0.8133], ["La", "6c", 0.458, 0.542, 0.4909], ["Ir", "2b", "1/3", "2/3", 0.7358], ["Ga", "6c", 0.1665, 0.8335, 0.2199]], "relaxed_in": "r²SCAN", "starting_structure": "a guess, made by putting other elements into a known structure and scaling its cell"}, "values": {"mean_charges_e": {"La": 1.01, "Ir": -2.48, "Ga": -1.86}, "charges_of_unlike_sites_e": {"La1": 0.92, "La2": 0.9, "La3": 0.98, "La4": 1.1}, "mean_basin_volumes_Å3": {"La": 27.3, "Ir": 34.6, "Ga": 36.4}}, "ground_state": {"method": "r²SCAN", "program": "our DFT code", "energy_above_hull_meV_per_atom": 0, "magnetic_order": "none"}, "run_times": {"this_property": ["Our DFT code, r²SCAN single point with Bader charges (24 atoms, 175 k-points): 51 s on 16 vCPUs (Intel Xeon)."]}}